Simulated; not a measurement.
{"formula": "KLi6PtO6", "space_group": "R-3m", "property": "magnetic ordering temperature, exchange couplings and magnons", "method": {"name": "r²SCAN linear response, with a classical Monte Carlo", "program": "The DFT code and UppASD 6.0.2"}, "notes": ["These values belong to the calculated collinear order, which may well not be the real one, and another order would have others.", "The spins are turned slightly, with all the electrons free to relax, and the energy is mapped on E = −Σ J e·e over pairs of unit vectors, so a positive J favours parallel spins.", "The Curie–Weiss temperature is much rougher than an ordering temperature, and can have the wrong sign where couplings compete.", "A coupling's neighbours are the number of such pairs that an atom of its first site has, on average.", "The values leave out spin–orbit coupling.", "The remaining notes are on the crystal's structure and ground state.", "Without a U, r²SCAN can turn an insulating oxide or halide with moments into a metal.", "The magnetic orders were compared without spin–orbit coupling, which is strong on Pt, and can change which is lowest.", "r²SCAN can give a metal moments that are too large, or that the real one lacks, and can choose the wrong order."], "caution": "Some of these results are doubtful; see the notes after them.", "values": {"curie_temperature_K": 122, "mean_field_temperature_K": 176, "curie_weiss_temperature_K": 176, "model_keeps_the_order": true, "magnon_bandwidth_meV": 194, "spin_wave_stiffness_meV_Å2": 358, "exchange_stiffness_pJ_per_m": 1.0, "mean_spins_with_what_they_induce_μB": {"Pt": 1.0}, "chief_couplings": [{"pair": "Pt–Pt", "distance_Å": 5.28, "neighbours": 6, "J_meV": 8.1}, {"pair": "Pt–Pt", "distance_Å": 6.69, "neighbours": 6, "J_meV": -0.34}, {"pair": "Pt–Pt", "distance_Å": 7.12, "neighbours": 2, "J_meV": 0.4}]}, "structure": {"cell": {"a": 8.163, "c": 7.12}, "sites": [["K", "3a", 0, 0, 0], ["Li", "18g", 0.3391, 0, 0.5], ["Pt", "3b", 0, 0, 0.5], ["O", "18h", 0.1187, 0.8813, 0.6567]], "relaxed_in": "r²SCAN", "starting_structure": "a guess, made by putting other elements into another crystal's structure, and relaxing or resizing it with learned potentials"}, "ground_state": {"method": "r²SCAN", "program": "dft", "energy_above_hull_meV_per_atom": 0, "magnetic_order": "ferromagnetic"}, "notes_on_the_results": {"notes": ["An oxide or a halide without a gap is often a false metal, whose couplings can be far from the real crystal's.", "In this calculation it is a metal.", "All of one atom's couplings add up to: Pt +45.4 meV. The model fades them out between 12 and 24 Å, and each sum is of the faded ones, though the chief couplings are given whole.", "In the model this order is stable against every small turn, so no spiral, canting or other order lies lower.", "Moments this small change their size as they turn, which the model leaves out, so the temperatures may be wrong by a factor of two or more.", "The magnons are from linear spin-wave theory without anisotropy. Their stiffness is the geometric mean of three principal values that run from 250 to 430 meV Å². The higher magnons would be broadened by the electrons' spin flips. The model holds these small moments at a fixed size, so its magnons may be far off.", "The response is on a k-mesh of 800 points, with a smearing of 0.1 eV.", "A metal's distant couplings converge slowly. In our test on 142 metals of up to 16 atoms, by the force theorem, a k-mesh 1.5 times as fine, with the couplings faded out by 36 Å, changed the mean-field temperature by a median 1%. It changed those stiffnesses and magnon speeds that we would give as values by a median 3%, and one in ten by over 14%, and it reversed the order's stability against small turns in 9 of the metals.", "The remaining notes are on the crystal's structure and ground state.", "The Pt ions lie on a symmetry axis and, by a rough count from the net moment, may have their d level partly filled. Uniform strains that split it led to no clearly lower state, but no run started from a Jahn–Teller distortion that alternates from ion to ion. So r²SCAN could have missed a gap that needs such a distortion, or an order of the orbitals or charges.", "The ground state's Fermi level lies about 0.3 eV below a gap of about 2.6 eV, with 1 hole between them for every 14 atoms.", "Spin–orbit coupling takes the ground state's largest spin moment from 0.35 to 0.21 μB."]}, "run_times": {"this_property": ["r²SCAN single point (14 atoms, 5×5×5 k-mesh, spin-polarised, light settings): 16 s on 4 vCPUs (Intel Xeon).", "r²SCAN single point with exchange couplings (14 atoms, 800 k-points, spin-polarised): 14 min on 4 vCPUs (Intel Xeon).", "UppASD, classical Heisenberg Monte Carlo temperature scan with the model's ground state and spin waves (1 spin and 213 couplings per cell, supercells of some thousands of spins): 3.3 min on 2 vCPUs (AMD EPYC).", "Together these used 62 vCPU-minutes."]}}